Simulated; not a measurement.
{"formula": "TaNbMn4", "space_group": "P-3m1", "property": "altermagnetism and spin splitting", "method": {"name": "r²SCAN", "program": "dft", "known_error": "Its classing of a given order agreed with a second analysis for all 137 antiferromagnets in our tests, so it is as sure as the calculated order and structure."}, "notes": ["The values leave out spin–orbit coupling.", "The remaining notes are on the crystal's structure and ground state.", "A non-collinear magnetic order, of which none was calculated, may be lower.", "r²SCAN can give a metal moments that are too large, or that the real one lacks, and can choose the wrong order."], "caution": "The crystal's structure or ground state is in some doubt; see the notes after the results.", "values": {"is_altermagnet": false, "largest_spin_moment_within_a_sphere_μB": 2.88}, "structure": {"cell": {"a": 5.001, "c": 8.015}, "sites": [["Ta", "2d", "1/3", "2/3", 0.0684], ["Nb", "2d", "1/3", "2/3", 0.4311], ["Mn", "1a", 0, 0, 0], ["Mn", "1b", 0, 0, 0.5], ["Mn", "6i", 0.1718, 0.8282, 0.7516]], "relaxed_in": "r²SCAN", "starting_structure": "a guess, made by putting other elements into another crystal's structure, and relaxing or resizing it with learned potentials"}, "ground_state": {"method": "r²SCAN", "program": "dft", "energy_above_hull_meV_per_atom": 0, "magnetic_order": "antiferromagnetic"}, "notes_on_the_results": {"notes": ["In the calculated order, spins are opposed in 2/3 of the Mn3–Mn3 pairs at 2.42 Å and in all of the Mn1–Mn3 pairs at 2.49 Å. An element's sites are numbered as they come in the structure. The real crystal's pattern can be another.", "It isn't an altermagnet, since a translation takes one spin's atoms to the other's, which makes the two spins' bands the same at every k-point. None of the orders that were searched is one.", "The remaining notes are on the crystal's structure and ground state.", "In its magnetic order, a distortion strains the crystal by up to 1.2% and shifts atoms by up to 0.08 Å, which is averaged out in the structure that is given."]}}